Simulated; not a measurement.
{"formula": "Au2InSb", "space_group": "P-6m2", "property": "orbital make-up of the electronic states", "method": {"name": "r²SCAN, with Löwdin's projections of the states", "program": "our DFT code", "known_error": "In our tests on 61 crystals, our DFT code and VASP agreed within 0.05 eV on a centre and 1 point on a share nine times in ten, but another choice of orbitals often changes a share by 10 to 60% of itself, and typically moves a centre by 0.1 eV, or by 0.3 for an early metal's d and 0.7 for a metal's p."}, "notes": ["Our DFT code projects the states on free atoms' orbitals, made orthogonal by Löwdin's method, and our own script averages over energy, so counts and shares are approximate.", "A shell's centre is the mean energy of the middle 80% of its filled states, over all its element's atoms, and its marks are the means around their 10% and 90% points. Its count includes its share of the bonds, so a formally empty shell has one too.", "Energies are from the Fermi level, and states are counted down to −12 eV, or −17 for In 5s, In 5p, Sb 5s and Sb 5p. A shell may have gaps between its marks, so its centre is a mean and needn't be a level. Weight in a distant band can pull a mark far out, and the centre too.", "Densities of states are of both spins, and are converged to about 5%, except beside narrow peaks and in dips. Those at the Fermi level are averaged over about 0.1 eV, so beside a steep edge they take in its tail.", "The rest of the states lies in shells that aren't named, such as most elements' outer s, or in no orbital, as between the atoms. Most metals' empty p shells aren't projected on, so their neighbours' counts and shares take in part of that weight.", "These states are calculated without spin–orbit coupling, which would split Au 5d, In 5p and Sb 5p."], "caution": "The crystal's structure or ground state is in some doubt; see the notes after the results.", "structure": {"cell": {"a": 4.352, "c": 5.586}, "sites": [["Au", "2g", 0, 0, 0.2479], ["In", "1c", "1/3", "2/3", 0], ["Sb", "1f", "2/3", "1/3", 0.5]], "relaxed_in": "r²SCAN", "starting_structure": "a guess, made by putting other elements into another crystal's structure, and relaxing or resizing it with learned potentials"}, "values": {"filled_shells": {"Au 5d": {"electrons_per_atom": 9.6, "centre_eV": -5.15, "lower_mark_eV": -6.6, "upper_mark_eV": -3.6}, "In 5s": {"electrons_per_atom": 1.4, "centre_eV": -5.51, "lower_mark_eV": -8.0, "upper_mark_eV": -1.1}, "In 5p": {"electrons_per_atom": 2.0, "centre_eV": -3.82, "lower_mark_eV": null, "upper_mark_eV": -0.8}, "Sb 5s": {"electrons_per_atom": 1.8, "centre_eV": -9.39, "lower_mark_eV": -11.2, "upper_mark_eV": -3.0}, "Sb 5p": {"electrons_per_atom": 3.4, "centre_eV": -3.44, "lower_mark_eV": -6.8, "upper_mark_eV": -0.6}}, "states_at_the_fermi_level_per_eV_per_atom": 0.32, "mean_states_per_eV_per_atom_in_ranges_from_the_fermi_level": {"−1.5 to 0 eV": 0.39, "−0.3 to 0 eV": 0.32, "0 to 0.3 eV": 0.34, "0 to 1.5 eV": 0.34}, "shares_at_the_fermi_level_percent": {"Sb 5p": 40, "In 5p": 17, "Au 5d": 15, "In 5s": 15, "Sb 5s": 3, "the rest": 10}, "states_at_the_fermi_level_per_eV_per_atom_of_its_element": {"Au 5d": 0.096, "In 5s": 0.19, "In 5p": 0.22, "Sb 5s": 0.039, "Sb 5p": 0.51}}, "ground_state": {"method": "r²SCAN", "program": "our DFT code", "energy_above_hull_meV_per_atom": 0, "magnetic_order": "none"}, "notes_on_the_results": {"notes": ["Part of In 5p lies far down, among the s bands, which pull its lower mark down to −8.5 eV, so that isn't given as a value.", "Within 1.5 eV of the Fermi level the density of states, per eV and atom and averaged over about 0.1 eV, is highest (0.61) at −1.25 eV. It stays above half of that from −2.33 to +0.83 eV, which reaches beyond those 1.5 eV. Within 1.5 eV of the Fermi level it is lowest (0.27) at +1.10 eV.", "The remaining notes are on the crystal's structure and ground state.", "Learned potentials relaxed some other structures of this formula and put them higher, and DFT didn't calculate them, so one may still be lower."]}, "run_times": {"this_property": ["Our DFT code, r²SCAN single point with density of states (4 atoms, 700 k-points, 3,468-point k-mesh for the density of states): 34 s on 4 vCPUs (AMD EPYC)."]}}